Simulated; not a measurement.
{"formula": "GdBiO4", "space_group": "P2_1/c", "property": "altermagnetism and spin splitting", "method": {"name": "r²SCAN", "program": "dft", "known_error": "Its classing of a given order agreed with a second analysis for all 137 antiferromagnets in our tests, so it is as sure as the calculated order and structure."}, "notes": ["These values belong to the calculated collinear order, which may well not be the real one, and another order would have others.", "The values leave out spin–orbit coupling.", "The remaining notes are on the crystal's structure and ground state.", "The gap in r²SCAN is typically 20 to 30% too narrow, by our tests.", "r²SCAN can choose the wrong magnetic order, or give one to a crystal that really has none."], "caution": "Some of these results are doubtful; see the notes after them.", "values": {"is_altermagnet": false, "largest_spin_moment_within_a_sphere_μB": 6.85, "best_other_order_less_best_altermagnet_meV_per_magnetic_atom": -0.1}, "structure": {"cell": {"a": 7.776, "b": 5.505, "c": 7.778, "beta": 96.8}, "sites": [["Gd", "4e", 0.1356, 0.2311, 0.3881], ["Bi", "4e", 0.3392, 0.7276, 0.182], ["O", "4e", 0.1109, 0.5083, 0.1664], ["O", "4e", 0.1625, 0.0006, 0.115], ["O", "4e", 0.3301, 0.6007, 0.9272], ["O", "4e", 0.4214, 0.0987, 0.8188]], "relaxed_in": "r²SCAN", "starting_structure": "a guess, made by putting other elements into another crystal's structure, and relaxing or resizing it with learned potentials"}, "ground_state": {"method": "r²SCAN", "program": "dft", "energy_above_hull_meV_per_atom": 0, "magnetic_order": "antiferromagnetic", "kind_of_order_is_decided_in_this_method": false}, "notes_on_the_results": {"notes": ["In the calculated order, spins are opposed in all of the Gd–Gd pairs at 3.85 Å and in all at 3.89 Å. The real crystal's pattern can be another.", "It isn't an altermagnet, since an inversion takes one spin's atoms to the other's, which makes the two spins' bands the same at every k-point. Of the orders that were searched, the best altermagnet lies within 0.5 meV per Gd of it, which is too close to rank. That compares the best order of each sort on the structure and k-points of the search's rougher runs, and so leaves out what each gains by relaxing.", "The remaining notes are on the crystal's structure and ground state.", "An estimate puts this formula's other structure higher. It rests on a stored DFT result in the DFT code's r²SCAN+rVV10, shifted by a fit to the scale of the DFT code's r²SCAN. Only the shift depends on a structure that a learned potential relaxed.", "The magnetic order is undecided, since the lowest states are too close to rank with confidence."]}}